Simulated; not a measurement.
{"material": "Pnma Sb₂S₃(100) on F-43m BN(110)", "family": "junctions of semiconductors and insulators", "design": {"substrate": "BN F-43m", "film": "Sb2S3", "fit": 1}, "method": "One abrupt interface between two stoichiometric slabs in vacuum, at 0 K, with the film strained to the substrate. Indices are on the axes of each space group's standard setting. Each crystal was relaxed beforehand in r²SCAN+rVV10 in VASP. The learned potential PET-MAD ranked its faces and endings, and with D3 chose the arrangement, and but for magnetic metals and some other magnets set the film's thinning and inner displacements and each slab's far face, which DFT holds as they are. r²SCAN+rVV10 in our DFT code (PAW, 480 eV, dipole correction) relaxed up to 6 Å on each side of the interface, and the same atoms of each slab alone, for up to three pairs of endings. The values are those of the pair with the highest work of separation less the cost of its two cuts, which is the potential's less what the bare slabs gain in DFT. Band edges are those of the unstrained bulk crystals in HSE06, plus any spin–orbit shift from r²SCAN in VASP, lined up by the atoms' potentials in each slab's middle, and followed to the interface along any field there.", "check_against_measurements": {"summary": "The valence offsets were compared with published measurements on 103 pairs, whatever face was measured, and the conduction offsets on 40, many of them derived from measured gaps. They were 0.91 and 0.93 eV off (root mean square). Half of the valence offsets were within 0.38 eV, but 19 missed by over 1 eV, and the worst by 3.9 eV. Sorted afterwards, those with a face that is said to be made neutral by a partly filled plane, or with a warning of a field, did no better than predicting no change, and those with a gap of over 6 eV were about 1.2 eV off. The work and the dipole are unchecked. About a fifth of the library was added after this comparison: most of its magnets, ordered alloys and semimetals, every crystal of over 24 atoms, and those with Pr, Nd or a noble gas.", "properties": {"valence offset": {"bar": "missed, with a mean error in a change of 0.92 eV, against a bar of 0.35 and 1.76 for predicting no change", "least_change_taken_as_resolved": "0.95 eV"}, "conduction offset": {"bar": "missed, with a mean error in a change of 0.70 eV, against a bar of 0.35 and 1.42 for predicting no change", "least_change_taken_as_resolved": "0.95 eV"}}}, "known_limit": "Our DFT code often warns that a k-mesh, which is shifted off Γ, lacks the crystal's symmetry. For 107 bulk crystals with that warning, the HSE06 gaps were within 0.1 eV of VASP's. Its effect on the slabs is untested.", "warnings": ["Nothing tests how far the two crystals would react in time, or whether this interface could be grown. Other faces, endings or oxygen contents can give very different values."], "substrate": {"formula": "BN", "space_group": "F-43m", "lattice_lengths_A": [3.611, 3.611, 3.611], "face": "(110)", "cells_in_the_ending": 1, "outer_planes_before_relaxing": "BN, BN at 1.3 Å, BN at 2.6 Å", "on_the_relaxed_bare_face": "each element's outermost atom lies at a depth of 0.0 Å for N and 0.2 Å for B", "hse06_gap_eV": 5.79, "r2scan_rvv10_gap_without_spin_orbit_coupling_eV": 4.96, "spin_orbit_coupling_included": false, "bare_ionisation_energy_eV": 7.94, "bare_electron_affinity_eV": 2.15}, "film": {"formula": "Sb2S3", "space_group": "Pnma", "lattice_lengths_A": [11.443, 3.839, 11.22], "face": "(100)", "cells_in_the_ending": 1, "outer_planes_before_relaxing": "S, SbS at 0.8 Å, SbS at 1.9 Å, SbS at 2.8 Å", "on_the_relaxed_bare_face": "each element's outermost atom lies at a depth of 0.0 Å for S and 0.7 Å for Sb", "note": "The lattice lengths are the unstrained crystal's, and the bare levels the strained film's.", "hse06_gap_eV": 1.78, "r2scan_rvv10_gap_without_spin_orbit_coupling_eV": 1.47, "spin_orbit_coupling_included": true, "bare_ionisation_energy_eV": 5.77, "bare_electron_affinity_eV": 3.98}, "fit": "2 cells of Sb₂S₃(100) on 9 of BN(110), with [010] along [1-1-4], in 83.0 Å² and 278 atoms; the film is strained by −0.2% and −3.5% in the plane and +1.6% along its normal", "values": {"valence_offset_eV": 1.48, "conduction_offset_eV": -2.53, "work_of_separation_J_per_m2": 0.37, "shortest_distance_across_A": 2.1, "interface_dipole_eV": -0.69, "alignment": "straddling (type I), with the lower conduction edge in Sb₂S₃ and the higher valence edge in Sb₂S₃"}, "standard_errors": {}, "definitions": {"valence_offset_eV": "The film's valence edge less the substrate's.", "conduction_offset_eV": "The film's conduction edge less the substrate's.", "work_of_separation_J_per_m2": "The energy to part the interface into two relaxed slabs, with the film still strained.", "shortest_distance_across_A": "The shortest distance between an atom of the substrate and one of the film.", "interface_dipole_eV": "How far joining raises the film's levels against the substrate's, from where a common vacuum level puts them."}, "search": ["the learned potential PET-MAD, with D3's dispersion, relaxed 32 placings, and has a work of separation of 0.40 J/m² for this one", "BN ends, before relaxing and in one cell of its face, in BN, BN at 1.3 Å, BN at 2.6 Å", "Sb₂S₃ ends, before relaxing and in one cell of its face, in S, SbS at 0.8 Å, SbS at 1.9 Å, SbS at 2.8 Å"], "other_endings": [], "bonding": "shortest distance across 2.10 Å (S–B, the film's atom first); contacts within 1.17 times their covalent radii and 0.7 Å of both atoms' shortest: S–B 1.2 per nm² at 2.10 Å", "structure": {"cell_A": [[2.553, 7.221, 0.0], [-10.212, 3.611, 0.0], [0.0, 0.0, 50.4]], "symbols": "B N B N B N B N B N B N B N B N B N B N B N B N B N B N B N B N B N B N B N B N B N B N B N B N B N B N B N B N B N B N B N B N B N B N B N B N B N B N B N B N B N B N B N B N B N B N B N B N B N B N B N B N B N B N B N B N B N B N B N B N B N B N B N B N B N B N B N B N B N B N B N B N B N B N B N B N B N B N B N B N B N B N B N B N B N B N B N B N B N B N B N B N B N B N B N B N B N B N B N S Sb S S Sb Sb S S Sb S S Sb S S Sb Sb S S Sb S S Sb S S Sb Sb S S Sb S S Sb S S Sb Sb S S Sb S S Sb S S Sb Sb S S Sb S S Sb S S Sb Sb S S Sb S S Sb S S Sb Sb S S Sb S S Sb S S Sb Sb S S Sb S", "substrate_atoms": 198, "positions_from_the_learned_potential_A": [[-7.66, 7.03, 6.9], [-6.38, 6.38, 6.68], [-6.38, 5.41, 7.9], [-7.66, 4.53, 7.92], [-7.66, 3.61, 9.24], [-6.38, 6.32, 9.22], [-6.38, 5.42, 10.49], [-7.66, 4.51, 10.49], [-7.66, 7.22, 11.77], [-6.38, 6.32, 11.77], [-6.38, 5.42, 13.05], [-7.66, 4.51, 13.05], [-7.66, 3.61, 14.32], [-6.38, 6.32, 14.32], [-6.38, 5.42, 15.6], [-7.66, 4.51, 15.6], [-7.66, 3.6, 16.85], [-6.39, 6.32, 16.87], [-6.38, 5.4, 18.18], [-7.66, 4.53, 18.18], [-7.66, 3.42, 19.2], [-6.38, 6.37, 19.42], [-7.66, 10.64, 6.9], [-6.38, 9.99, 6.68], [-6.38, 9.02, 7.9], [-7.66, 8.14, 7.92], [-7.66, 7.22, 9.24], [-6.38, 9.93, 9.22], [-6.38, 9.03, 10.49], [-7.66, 8.12, 10.49], [-10.21, 3.61, 11.77], [-6.38, 9.93, 11.77], [-6.38, 9.03, 13.05], [-7.66, 8.12, 13.05], [-7.66, 7.22, 14.32], [-6.38, 9.93, 14.32], [-6.38, 9.03, 15.6], [-7.66, 8.12, 15.6], [-7.66, 7.22, 16.85], [-6.38, 9.92, 16.87], [-6.38, 9.02, 18.18], [-7.66, 8.15, 18.18], [-7.65, 7.04, 19.19], [-6.38, 9.98, 19.42], [-5.11, 7.03, 6.9], [-3.83, 6.38, 6.68], [-3.83, 5.41, 7.9], [-5.11, 4.53, 7.92], [-5.11, 3.61, 9.24], [-3.83, 6.32, 9.22], [-3.83, 5.42, 10.49], [-5.11, 4.51, 10.49], [-5.11, 7.22, 11.77], [-3.83, 6.32, 11.77], [-3.83, 5.42, 13.05], [-5.11, 4.51, 13.05], [-5.11, 3.61, 14.32], [-3.83, 6.32, 14.32], [-3.83, 5.42, 15.6], [-5.11, 4.51, 15.6], [-5.11, 3.6, 16.85], [-3.83, 6.31, 16.86], [-3.83, 5.4, 18.18], [-5.11, 4.53, 18.17], [-5.1, 3.41, 19.2], [-3.84, 6.36, 19.39], [-7.66, 3.42, 6.9], [-6.38, 2.76, 6.68], [-3.83, 9.02, 7.9], [-5.11, 8.14, 7.92], [-5.11, 7.22, 9.24], [-6.38, 2.71, 9.22], [-3.83, 9.03, 10.49], [-5.11, 8.12, 10.49], [-7.66, 3.61, 11.77], [-6.38, 2.71, 11.77], [-3.83, 9.03, 13.05], [-5.11, 8.12, 13.05], [-5.11, 7.22, 14.32], [-6.38, 2.71, 14.32], [-3.83, 9.03, 15.6], [-5.11, 8.12, 15.6], [-5.1, 7.21, 16.85], [-6.38, 2.7, 16.87], [-3.83, 9.02, 18.18], [-5.11, 8.14, 18.17], [-5.11, 7.03, 19.18], [-6.39, 2.75, 19.42], [-2.55, 7.03, 6.9], [-1.28, 6.38, 6.68], [-1.28, 5.41, 7.9], [-2.55, 4.53, 7.92], [-2.55, 3.61, 9.24], [-1.28, 6.32, 9.22], [-1.28, 5.42, 10.49], [-2.55, 4.51, 10.49], [-2.55, 7.22, 11.77], [-1.28, 6.32, 11.77], [-1.28, 5.42, 13.05], [-2.55, 4.51, 13.05], [-2.55, 3.61, 14.32], [-1.28, 6.32, 14.32], [-1.28, 5.42, 15.6], [-2.55, 4.51, 15.6], [-2.56, 3.61, 16.87], [-1.28, 6.32, 16.86], [-1.29, 5.42, 18.17], [-2.55, 4.52, 18.18], [-2.56, 3.53, 19.4], [-1.29, 6.36, 19.35], [-5.11, 3.42, 6.9], [-3.83, 2.76, 6.68], [-3.83, 1.8, 7.9], [-2.55, 8.14, 7.92], [-2.55, 7.22, 9.24], [-3.83, 2.71, 9.22], [-3.83, 1.81, 10.49], [-2.55, 8.12, 10.49], [-5.11, 3.61, 11.77], [-3.83, 2.71, 11.77], [-3.83, 1.81, 13.05], [-2.55, 8.12, 13.05], [-2.55, 7.22, 14.32], [-3.83, 2.71, 14.32], [-3.83, 1.81, 15.6], [-2.55, 8.12, 15.6], [-2.55, 7.22, 16.85], [-3.83, 2.71, 16.87], [-3.82, 1.82, 18.18], [-2.55, 8.15, 18.17], [-2.56, 7.02, 19.18], [-3.83, 2.76, 19.4], [-0.0, 3.42, 6.9], [-8.94, 6.38, 6.68], [-8.94, 5.41, 7.9], [-0.0, 0.92, 7.92], [-7.66, 10.83, 9.24], [-8.94, 6.32, 9.22], [-8.94, 5.42, 10.49], [0.0, 0.9, 10.49], [0.0, 3.61, 11.77], [-8.94, 6.32, 11.77], [-8.94, 5.42, 13.05], [0.0, 0.9, 13.05], [-7.66, 10.83, 14.32], [-8.94, 6.32, 14.32], [-8.94, 5.42, 15.6], [0.0, 0.9, 15.6], [-7.66, 10.82, 16.85], [-8.94, 6.31, 16.87], [-8.94, 5.41, 18.18], [0.0, 0.92, 18.17], [-7.66, 10.64, 19.2], [-8.93, 6.39, 19.42], [-0.0, 7.03, 6.9], [1.28, 6.38, 6.68], [1.28, 5.41, 7.9], [-0.0, 4.53, 7.92], [0.0, 3.61, 9.24], [1.28, 6.32, 9.22], [1.28, 5.42, 10.49], [0.0, 4.51, 10.49], [0.0, 7.22, 11.77], [1.28, 6.32, 11.77], [1.28, 5.42, 13.05], [0.0, 4.51, 13.05], [0.0, 3.61, 14.32], [1.28, 6.32, 14.32], [1.28, 5.42, 15.6], [0.0, 4.51, 15.6], [-0.0, 3.61, 16.84], [1.28, 6.32, 16.87], [1.27, 5.43, 18.19], [0.0, 4.54, 18.17], [0.02, 3.43, 19.16], [1.28, 6.38, 19.42], [-2.55, 3.42, 6.9], [-1.28, 2.76, 6.68], [-1.28, 1.8, 7.9], [-2.55, 0.92, 7.92], [0.0, 7.22, 9.24], [-1.28, 2.71, 9.22], [-1.28, 1.81, 10.49], [0.0, 8.12, 10.49], [-2.55, 3.61, 11.77], [-1.28, 2.71, 11.77], [-1.28, 1.81, 13.05], [-2.55, 0.9, 13.05], [0.0, 7.22, 14.32], [-1.28, 2.71, 14.32], [-1.28, 1.81, 15.6], [-2.55, 0.9, 15.6], [-0.01, 7.22, 16.87], [-1.28, 2.71, 16.87], [-1.29, 1.79, 18.16], [-2.56, 0.93, 18.17], [-0.03, 7.16, 19.38], [-1.25, 2.74, 19.38], [-6.33, 7.98, 43.72], [-5.45, 5.64, 43.0], [0.57, 3.51, 42.93], [-3.09, 6.84, 41.78], [-7.95, 8.55, 41.72], [-1.77, 4.34, 40.95], [-6.32, 5.95, 40.73], [0.14, 5.7, 39.89], [-4.1, 7.2, 39.55], [-3.08, 4.81, 38.86], [-7.57, 8.41, 37.86], [0.39, 3.55, 37.2], [-5.65, 5.71, 36.92], [-0.62, 5.95, 36.01], [-6.18, 7.93, 35.77], [-3.32, 4.86, 35.17], [-8.89, 6.84, 34.93], [-3.85, 7.08, 34.03], [0.33, 5.63, 33.74], [-1.93, 4.38, 33.08], [-6.39, 7.99, 32.04], [-5.41, 5.63, 31.39], [0.63, 3.46, 31.1], [-3.13, 6.83, 30.2], [-7.78, 8.47, 29.95], [-1.72, 4.32, 29.36], [-6.35, 5.95, 29.12], [0.1, 5.7, 28.22], [-4.09, 7.16, 27.93], [-3.1, 4.8, 27.27], [-7.62, 8.48, 26.26], [0.21, 3.59, 25.47], [-5.71, 5.68, 25.26], [-0.65, 5.89, 24.24], [-6.42, 7.94, 24.19], [-3.57, 4.95, 23.42], [-8.7, 6.82, 23.37], [-3.91, 7.22, 22.32], [0.51, 5.71, 22.05], [-2.2, 4.34, 21.3], [-7.61, 4.37, 43.72], [-4.17, 9.25, 43.0], [1.85, 7.12, 42.93], [-4.36, 3.23, 41.78], [-9.22, 4.94, 41.72], [-0.49, 7.95, 40.95], [-5.05, 9.56, 40.73], [-1.14, 2.09, 39.89], [-5.38, 3.59, 39.55], [-1.81, 8.42, 38.86], [-8.85, 4.8, 37.86], [1.66, 7.16, 37.2], [-4.38, 9.32, 36.92], [-1.9, 2.34, 36.01], [-7.46, 4.32, 35.77], [-2.04, 8.47, 35.17], [-7.61, 10.45, 34.93], [-5.13, 3.47, 34.03], [-0.95, 2.02, 33.74], [-0.66, 7.99, 33.08], [-7.67, 4.38, 32.04], [-4.13, 9.24, 31.39], [1.91, 7.07, 31.1], [-4.41, 3.22, 30.2], [-9.06, 4.86, 29.95], [-0.44, 7.93, 29.36], [-5.07, 9.56, 29.12], [-1.18, 2.09, 28.22], [-5.36, 3.55, 27.93], [-1.82, 8.41, 27.27], [-8.97, 4.76, 26.21], [1.52, 7.23, 25.46], [-4.34, 9.36, 25.33], [-1.83, 2.36, 24.26], [-7.56, 4.39, 24.17], [-2.5, 8.67, 23.74], [-7.66, 10.38, 23.18], [-5.36, 3.52, 22.34], [-1.0, 2.19, 21.81], [-0.37, 7.96, 21.24]], "relaxed_positions_A": [[-7.66, 7.03, 6.9], [-6.38, 6.38, 6.68], [-6.38, 5.41, 7.9], [-7.66, 4.53, 7.92], [-7.66, 3.61, 9.24], [-6.38, 6.32, 9.22], [-6.38, 5.42, 10.49], [-7.66, 4.51, 10.49], [-7.66, 7.22, 11.77], [-6.38, 6.32, 11.77], [-6.38, 5.42, 13.05], [-7.66, 4.51, 13.05], [-7.66, 3.61, 14.32], [-6.38, 6.32, 14.32], [-6.38, 5.42, 15.6], [-7.66, 4.51, 15.6], [-7.66, 3.6, 16.85], [-6.38, 6.31, 16.87], [-6.39, 5.4, 18.2], [-7.67, 4.52, 18.18], [-7.66, 3.41, 19.21], [-6.39, 6.37, 19.42], [-7.66, 10.64, 6.9], [-6.38, 9.99, 6.68], [-6.38, 9.02, 7.9], [-7.66, 8.14, 7.92], [-7.66, 7.22, 9.24], [-6.38, 9.93, 9.22], [-6.38, 9.03, 10.49], [-7.66, 8.12, 10.49], [-10.21, 3.61, 11.77], [-6.38, 9.93, 11.77], [-6.38, 9.03, 13.05], [-7.66, 8.12, 13.05], [-7.66, 7.22, 14.32], [-6.38, 9.93, 14.32], [-6.38, 9.03, 15.6], [-7.66, 8.12, 15.6], [-7.66, 7.21, 16.86], [-6.38, 9.92, 16.87], [-6.38, 9.01, 18.2], [-7.66, 8.14, 18.18], [-7.65, 7.04, 19.2], [-6.38, 9.98, 19.43], [-5.11, 7.03, 6.9], [-3.83, 6.38, 6.68], [-3.83, 5.41, 7.9], [-5.11, 4.53, 7.92], [-5.11, 3.61, 9.24], [-3.83, 6.32, 9.22], [-3.83, 5.42, 10.49], [-5.11, 4.51, 10.49], [-5.11, 7.22, 11.77], [-3.83, 6.32, 11.77], [-3.83, 5.42, 13.05], [-5.11, 4.51, 13.05], [-5.11, 3.61, 14.32], [-3.83, 6.32, 14.32], [-3.83, 5.42, 15.6], [-5.11, 4.51, 15.6], [-5.11, 3.6, 16.86], [-3.83, 6.31, 16.87], [-3.83, 5.39, 18.19], [-5.11, 4.53, 18.18], [-5.11, 3.42, 19.22], [-3.85, 6.36, 19.4], [-7.66, 3.42, 6.9], [-6.38, 2.76, 6.68], [-3.83, 9.02, 7.9], [-5.11, 8.14, 7.92], [-5.11, 7.22, 9.24], [-6.38, 2.71, 9.22], [-3.83, 9.03, 10.49], [-5.11, 8.12, 10.49], [-7.66, 3.61, 11.77], [-6.38, 2.71, 11.77], [-3.83, 9.03, 13.05], [-5.11, 8.12, 13.05], [-5.11, 7.22, 14.32], [-6.38, 2.71, 14.32], [-3.83, 9.03, 15.6], [-5.11, 8.12, 15.6], [-5.11, 7.21, 16.85], [-6.39, 2.7, 16.87], [-3.83, 9.01, 18.2], [-5.11, 8.14, 18.17], [-5.11, 7.03, 19.2], [-6.39, 2.75, 19.42], [-2.55, 7.03, 6.9], [-1.28, 6.38, 6.68], [-1.28, 5.41, 7.9], [-2.55, 4.53, 7.92], [-2.55, 3.61, 9.24], [-1.28, 6.32, 9.22], [-1.28, 5.42, 10.49], [-2.55, 4.51, 10.49], [-2.55, 7.22, 11.77], [-1.28, 6.32, 11.77], [-1.28, 5.42, 13.05], [-2.55, 4.51, 13.05], [-2.55, 3.61, 14.32], [-1.28, 6.32, 14.32], [-1.28, 5.42, 15.6], [-2.55, 4.51, 15.6], [-2.56, 3.6, 16.87], [-1.28, 6.32, 16.86], [-1.29, 5.42, 18.18], [-2.55, 4.52, 18.18], [-2.56, 3.52, 19.36], [-1.3, 6.35, 19.37], [-5.11, 3.42, 6.9], [-3.83, 2.76, 6.68], [-3.83, 1.8, 7.9], [-2.55, 8.14, 7.92], [-2.55, 7.22, 9.24], [-3.83, 2.71, 9.22], [-3.83, 1.81, 10.49], [-2.55, 8.12, 10.49], [-5.11, 3.61, 11.77], [-3.83, 2.71, 11.77], [-3.83, 1.81, 13.05], [-2.55, 8.12, 13.05], [-2.55, 7.22, 14.32], [-3.83, 2.71, 14.32], [-3.83, 1.81, 15.6], [-2.55, 8.12, 15.6], [-2.55, 7.21, 16.86], [-3.83, 2.7, 16.87], [-3.83, 1.81, 18.2], [-2.56, 8.14, 18.18], [-2.57, 7.02, 19.19], [-3.83, 2.76, 19.42], [-0.0, 3.42, 6.9], [-8.94, 6.38, 6.68], [-8.94, 5.41, 7.9], [-0.0, 0.92, 7.92], [-7.66, 10.83, 9.24], [-8.94, 6.32, 9.22], [-8.94, 5.42, 10.49], [0.0, 0.9, 10.49], [0.0, 3.61, 11.77], [-8.94, 6.32, 11.77], [-8.94, 5.42, 13.05], [0.0, 0.9, 13.05], [-7.66, 10.83, 14.32], [-8.94, 6.32, 14.32], [-8.94, 5.42, 15.6], [0.0, 0.9, 15.6], [-7.66, 10.82, 16.86], [-8.93, 6.31, 16.87], [-8.94, 5.4, 18.2], [0.0, 0.91, 18.17], [-7.66, 10.64, 19.21], [-8.94, 6.38, 19.43], [-0.0, 7.03, 6.9], [1.28, 6.38, 6.68], [1.28, 5.41, 7.9], [-0.0, 4.53, 7.92], [0.0, 3.61, 9.24], [1.28, 6.32, 9.22], [1.28, 5.42, 10.49], [0.0, 4.51, 10.49], [0.0, 7.22, 11.77], [1.28, 6.32, 11.77], [1.28, 5.42, 13.05], [0.0, 4.51, 13.05], [0.0, 3.61, 14.32], [1.28, 6.32, 14.32], [1.28, 5.42, 15.6], [0.0, 4.51, 15.6], [0.0, 3.6, 16.85], [1.28, 6.32, 16.88], [1.27, 5.42, 18.2], [0.0, 4.54, 18.17], [0.02, 3.44, 19.17], [1.28, 6.37, 19.43], [-2.55, 3.42, 6.9], [-1.28, 2.76, 6.68], [-1.28, 1.8, 7.9], [-2.55, 0.92, 7.92], [0.0, 7.22, 9.24], [-1.28, 2.71, 9.22], [-1.28, 1.81, 10.49], [0.0, 8.12, 10.49], [-2.55, 3.61, 11.77], [-1.28, 2.71, 11.77], [-1.28, 1.81, 13.05], [-2.55, 0.9, 13.05], [0.0, 7.22, 14.32], [-1.28, 2.71, 14.32], [-1.28, 1.81, 15.6], [-2.55, 0.9, 15.6], [-0.0, 7.22, 16.88], [-1.27, 2.7, 16.88], [-1.29, 1.79, 18.18], [-2.56, 0.92, 18.18], [-0.04, 7.15, 19.38], [-1.25, 2.74, 19.4], [-6.32, 7.98, 43.8], [-5.43, 5.63, 43.08], [0.59, 3.5, 43.0], [-3.07, 6.83, 41.85], [-7.93, 8.54, 41.8], [-1.76, 4.34, 41.03], [-6.31, 5.94, 40.81], [0.15, 5.69, 39.96], [-4.09, 7.2, 39.63], [-3.07, 4.8, 38.94], [-7.56, 8.4, 37.94], [0.4, 3.55, 37.28], [-5.64, 5.71, 36.99], [-0.6, 5.95, 36.09], [-6.17, 7.92, 35.85], [-3.3, 4.85, 35.24], [-8.87, 6.84, 35.0], [-3.84, 7.07, 34.11], [0.34, 5.62, 33.82], [-1.92, 4.37, 33.16], [-6.38, 7.98, 32.12], [-5.39, 5.62, 31.47], [0.64, 3.46, 31.18], [-3.12, 6.83, 30.27], [-7.77, 8.46, 30.03], [-1.7, 4.31, 29.43], [-6.34, 5.94, 29.19], [0.11, 5.7, 28.3], [-4.07, 7.15, 28.01], [-3.09, 4.79, 27.35], [-7.63, 8.48, 26.34], [0.14, 3.55, 25.53], [-5.71, 5.67, 25.36], [-0.67, 5.89, 24.32], [-6.41, 7.91, 24.27], [-3.54, 4.94, 23.5], [-8.73, 6.8, 23.46], [-3.93, 7.2, 22.38], [0.48, 5.69, 22.14], [-2.16, 4.36, 21.38], [-7.59, 4.37, 43.8], [-4.16, 9.24, 43.08], [1.86, 7.11, 43.0], [-4.35, 3.22, 41.85], [-9.21, 4.93, 41.8], [-0.48, 7.95, 41.03], [-5.03, 9.55, 40.81], [-1.12, 2.08, 39.96], [-5.36, 3.59, 39.63], [-1.79, 8.41, 38.94], [-8.83, 4.79, 37.94], [1.68, 7.16, 37.28], [-4.36, 9.32, 36.99], [-1.88, 2.33, 36.09], [-7.44, 4.31, 35.85], [-2.03, 8.46, 35.24], [-7.59, 10.45, 35.0], [-5.11, 3.46, 34.11], [-0.93, 2.01, 33.82], [-0.64, 7.98, 33.16], [-7.65, 4.37, 32.12], [-4.11, 9.23, 31.47], [1.92, 7.07, 31.18], [-4.39, 3.22, 30.27], [-9.05, 4.85, 30.03], [-0.43, 7.92, 29.43], [-5.06, 9.55, 29.19], [-1.16, 2.09, 28.3], [-5.35, 3.54, 28.01], [-1.81, 8.4, 27.35], [-8.99, 4.74, 26.3], [1.53, 7.17, 25.57], [-4.33, 9.32, 25.42], [-1.85, 2.36, 24.3], [-7.56, 4.38, 24.27], [-2.5, 8.67, 23.76], [-7.66, 10.38, 23.29], [-5.35, 3.53, 22.38], [-1.01, 2.18, 21.87], [-0.39, 7.94, 21.3]], "largest_force_eV_per_A": 0.174}, "run_times": ["structure search with the learned potential PET-MAD and D3 (278 atoms): 1,012 s on 16 vCPUs (AMD EPYC).", "r²SCAN+rVV10 potentials and edges of a bulk crystal in our DFT code, 2 runs (2 to 20 atoms): 5 to 6 s each on 16 vCPUs (AMD EPYC).", "HSE06 band edges of a bulk crystal in our DFT code, 2 runs (2 to 20 atoms): 6 to 18 s each on 16 vCPUs (AMD EPYC).", "r²SCAN+rVV10 relaxation of a slab in our DFT code, 3 runs (80 to 278 atoms): 105 to 950 s each on 16 vCPUs (AMD EPYC, Intel Xeon).", "r²SCAN+rVV10 single point of a slab in our DFT code, 3 runs (80 to 278 atoms): 48 to 292 s each on 16 vCPUs (AMD EPYC)."]}